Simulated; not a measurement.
{"material": "C2/m As₂Te₃(100) on R-3m RbTmS₂(0001)", "family": "junctions of semiconductors and insulators", "design": {"substrate": "RbTmS2", "film": "As2Te3", "fit": 1}, "method": "One abrupt interface between two stoichiometric slabs in vacuum, at 0 K, with the film strained to the substrate. Indices are on the axes of each space group's standard setting. Each crystal was relaxed beforehand in r²SCAN+rVV10 in VASP. The learned potential PET-MAD ranked its faces and endings, and with D3 chose the arrangement, and but for magnetic metals and some other magnets set the film's thinning and inner displacements and each slab's far face, which DFT holds as they are. r²SCAN+rVV10 in our DFT code (PAW, 480 eV, dipole correction) relaxed up to 6 Å on each side of the interface, and the same atoms of each slab alone, for up to three pairs of endings. The values are those of the pair with the highest work of separation less the cost of its two cuts, which is the potential's less what the bare slabs gain in DFT. Band edges are those of the unstrained bulk crystals in HSE06, plus any spin–orbit shift from r²SCAN in VASP, lined up by the atoms' potentials in each slab's middle, and followed to the interface along any field there.", "check_against_measurements": {"summary": "The valence offsets were compared with published measurements on 103 pairs, whatever face was measured, and the conduction offsets on 40, many of them derived from measured gaps. They were 0.91 and 0.93 eV off (root mean square). Half of the valence offsets were within 0.38 eV, but 19 missed by over 1 eV, and the worst by 3.9 eV. Sorted afterwards, those with a face that is said to be made neutral by a partly filled plane, or with a warning of a field, did no better than predicting no change, and those with a gap of over 6 eV were about 1.2 eV off. The work and the dipole are unchecked. About a fifth of the library was added after this comparison: most of its magnets, ordered alloys and semimetals, every crystal of over 24 atoms, and those with Pr, Nd or a noble gas.", "properties": {"valence offset": {"bar": "missed, with a mean error in a change of 0.92 eV, against a bar of 0.35 and 1.76 for predicting no change", "least_change_taken_as_resolved": "0.95 eV"}, "conduction offset": {"bar": "missed, with a mean error in a change of 0.70 eV, against a bar of 0.35 and 1.42 for predicting no change", "least_change_taken_as_resolved": "0.95 eV"}}}, "known_limit": "Where our DFT code holds a lanthanide's 4f shell in the core, it uses pslibrary's PAW files with an added f projector. That projector was set by agreement with VASP, so a repeat in VASP isn't wholly independent. Our DFT code often warns that a k-mesh, which is shifted off Γ, lacks the crystal's symmetry. For 107 bulk crystals with that warning, the HSE06 gaps were within 0.1 eV of VASP's. Its effect on the slabs is untested.", "warnings": ["Spin–orbit coupling may close or invert As₂Te₃'s gap, which these edges don't allow for, so they may be out by a few tenths of an eV.", "The 4f electrons of Tm are held in the core, as for a trivalent atom, by pslibrary's PAW files with an added f projector that was set by agreement with VASP.", "Nothing tests how far the two crystals would react in time, or whether this interface could be grown. Other faces, endings or oxygen contents can give very different values."], "caution": "Some of these results are doubtful; see the notes after them.", "substrate": {"formula": "RbTmS2", "space_group": "R-3m", "lattice_lengths_A": [3.982, 3.982, 22.815], "face": "(0001)", "cells_in_the_ending": 2, "outer_planes_before_relaxing": "Rb, S₂ at 2.3 Å", "on_the_relaxed_bare_face": "each element's outermost atom lies at a depth of 0.0 Å for Rb, 2.0 Å for S and 3.5 Å for Tm", "hse06_gap_eV": 3.18, "r2scan_rvv10_gap_without_spin_orbit_coupling_eV": 2.65, "spin_orbit_coupling_included": true, "bare_ionisation_energy_eV": 1.99, "bare_electron_affinity_eV": -1.2}, "film": {"formula": "As2Te3", "space_group": "C2/m", "lattice_lengths_A": [14.653, 4.022, 10.022], "face": "(100)", "cells_in_the_ending": 1, "outer_planes_before_relaxing": "Te, AsTe at 1.3 Å, AsTe at 2.6 Å", "on_the_relaxed_bare_face": "each element's outermost atom lies at a depth of 0.0 Å for Te and 1.2 Å for As", "note": "The lattice lengths are the unstrained crystal's, and the bare levels the strained film's.", "hse06_gap_eV": 0.67, "r2scan_rvv10_gap_without_spin_orbit_coupling_eV": 0.57, "spin_orbit_coupling_included": true, "bare_ionisation_energy_eV": 4.86, "bare_electron_affinity_eV": 4.2}, "fit": "2 cells of As₂Te₃(100) on 6 of RbTmS₂(0001), with [010] along [11-20], in 82.4 Å² and 152 atoms; the film is strained by +3.2% and −1.0% in the plane and −0.3% along its normal", "values": {"valence_offset_eV": -0.45, "conduction_offset_eV": -2.96, "work_of_separation_J_per_m2": 0.23, "shortest_distance_across_A": 3.62, "interface_dipole_eV": 2.43, "alignment": "staggered (type II), with the lower conduction edge in As₂Te₃ and the higher valence edge in RbTmS₂"}, "standard_errors": {"valence_offset_eV": 0.2, "conduction_offset_eV": 0.2, "interface_dipole_eV": 0.2}, "definitions": {"valence_offset_eV": "The film's valence edge less the substrate's.", "conduction_offset_eV": "The film's conduction edge less the substrate's.", "work_of_separation_J_per_m2": "The energy to part the interface into two relaxed slabs, with the film still strained.", "shortest_distance_across_A": "The shortest distance between an atom of the substrate and one of the film.", "interface_dipole_eV": "How far joining raises the film's levels against the substrate's, from where a common vacuum level puts them.", "standard_errors": "Rough allowances for tied endings, a field in a slab, charge in r²SCAN's bands or a semimetal's gap on the k-mesh. They aren't statistical, and leave out the method's own error."}, "search": ["the learned potential PET-MAD, with D3's dispersion, relaxed 32 placings, and has a work of separation of 0.39 J/m² for this one", "RbTmS₂(0001) is made neutral by a partly filled outer plane, and ends, before relaxing and in 2 cells of its face, in Rb, S₂ at 2.3 Å", "As₂Te₃ ends, before relaxing and in one cell of its face, in Te, AsTe at 1.3 Å, AsTe at 2.6 Å", "the potential has no spin, and was given Y in place of Tm"], "other_endings": [], "bonding": "shortest distance across 3.62 Å (As–Rb, the film's atom first); contacts within 1.17 times their covalent radii and 0.7 Å of both atoms' shortest: As–Rb 1.2 per nm² at 3.62 Å, Te–Rb 7.3 per nm² at 3.68–4.03 Å", "structure": {"cell_A": [[-1.991, 3.448, 0.0], [-17.918, -10.345, 0.0], [0.0, 0.0, 67.2]], "symbols": "Rb S S Tm Tm S S Rb Rb S S Tm Tm S S Rb Rb S S Tm Tm S S Rb Rb S S Tm Tm S S Rb Rb S S Tm Tm S S Rb Rb S S Tm Tm S S Rb Rb S S Tm Tm S S Rb Rb S S Tm Tm S S Rb Rb S S Tm Tm S S Rb Te As Te As Te Te As Te As Te Te As Te As Te Te As Te As Te Te As Te As Te Te As Te As Te Te As Te As Te Te As Te As Te Te As Te As Te Te As Te As Te Te As Te As Te Te As Te As Te Te As Te As Te Te As Te As Te Te As Te As Te Te As Te As Te", "substrate_atoms": 72, "positions_from_the_learned_potential_A": [[-4.0, -0.01, 7.17], [-5.98, -1.15, 9.25], [-2.0, -1.15, 9.23], [-1.98, 1.15, 10.72], [-4.0, -2.31, 10.75], [-3.97, 0.01, 12.25], [-0.01, -0.01, 12.25], [-3.98, 2.3, 14.57], [-5.97, -1.15, 14.57], [-5.97, 1.15, 16.92], [-1.99, 1.15, 16.92], [-1.99, 3.45, 18.37], [-3.98, -0.0, 18.37], [-3.98, 2.3, 19.82], [-5.97, -1.15, 19.82], [-1.99, 1.15, 22.17], [-5.97, 1.15, 22.17], [-4.01, -0.02, 24.44], [-5.97, -3.45, 24.48], [-5.99, -1.16, 26.04], [-3.97, 2.3, 25.93], [-1.97, 1.16, 27.37], [-3.95, -2.28, 27.46], [-3.81, 0.09, 29.58], [-9.98, -3.46, 7.17], [-11.95, -4.6, 9.25], [-7.97, -4.6, 9.23], [-7.95, -2.29, 10.72], [-9.98, -5.76, 10.75], [-9.95, -3.44, 12.25], [-5.99, -3.45, 12.25], [-9.95, -1.15, 14.57], [-11.95, -4.6, 14.57], [-11.95, -2.3, 16.92], [-7.96, -2.3, 16.92], [-7.96, -0.0, 18.37], [-9.95, -3.45, 18.37], [-9.95, -1.15, 19.82], [-11.95, -4.6, 19.82], [-7.96, -2.3, 22.17], [-11.95, -2.3, 22.17], [-9.98, -3.46, 24.49], [-11.93, -6.88, 24.48], [-11.98, -4.61, 26.06], [-7.96, -4.6, 26.01], [-7.97, -2.3, 27.49], [-9.96, -5.74, 27.51], [-9.96, -3.42, 29.69], [-15.95, -6.91, 7.17], [-17.92, -8.04, 9.25], [-13.94, -8.05, 9.23], [-13.93, -5.74, 10.72], [-15.95, -9.21, 10.75], [-15.92, -6.89, 12.25], [-11.96, -6.9, 12.25], [-15.93, -4.6, 14.57], [-17.92, -8.05, 14.57], [-17.92, -5.75, 16.92], [-13.94, -5.75, 16.92], [-13.94, -3.45, 18.37], [-15.93, -6.9, 18.37], [-15.93, -4.6, 19.82], [-17.92, -8.05, 19.82], [-13.94, -5.75, 22.17], [-17.92, -5.75, 22.17], [-15.92, -6.89, 24.41], [-0.01, -0.0, 24.38], [-17.93, -8.06, 25.91], [-13.93, -8.04, 25.98], [-13.99, -5.77, 27.46], [-15.96, -9.21, 27.36], [-16.21, -7.06, 29.59], [-4.75, 1.85, 60.03], [-4.94, -0.56, 58.83], [-18.78, -8.55, 58.61], [-1.32, -0.76, 57.46], [-6.1, -3.52, 57.21], [-3.98, -0.0, 56.46], [-17.68, -7.9, 56.18], [-0.22, -0.13, 55.05], [-7.03, 0.53, 54.88], [-7.26, -1.87, 53.67], [-3.34, 0.34, 52.69], [-5.56, 1.38, 51.47], [-19.31, -6.56, 51.3], [-1.86, 1.22, 50.19], [-6.56, -1.49, 49.94], [-4.49, 1.98, 49.14], [-18.16, -5.9, 48.89], [-18.62, -8.46, 47.78], [-5.51, -0.89, 47.59], [-5.73, -3.29, 46.38], [-3.81, 2.37, 45.41], [-4.04, -0.03, 44.19], [-17.78, -7.98, 44.01], [-2.33, 3.25, 42.9], [-7.03, 0.54, 42.65], [-2.97, 0.56, 41.85], [-7.67, -2.15, 41.61], [-19.09, -6.43, 40.49], [-5.97, 1.14, 40.31], [-6.2, -1.26, 39.1], [-2.29, 0.95, 38.12], [-4.45, 2.0, 36.87], [-18.24, -5.95, 36.73], [-18.7, -8.51, 35.59], [-5.62, -0.97, 35.38], [-3.41, 2.6, 34.54], [-8.28, -0.21, 34.38], [-17.49, -7.82, 33.21], [-4.71, -0.45, 33.01], [-6.89, 0.6, 31.77], [-13.7, -3.32, 60.03], [-13.9, -5.74, 58.83], [-9.82, -3.37, 58.61], [-10.28, -5.93, 57.46], [-15.05, -8.69, 57.21], [-12.94, -5.17, 56.46], [-8.72, -2.73, 56.18], [-9.18, -5.3, 55.05], [-15.99, -4.64, 54.88], [-16.22, -7.05, 53.67], [-12.3, -4.84, 52.69], [-14.52, -3.79, 51.47], [-10.35, -1.39, 51.3], [-10.82, -3.95, 50.19], [-15.52, -6.67, 49.94], [-13.45, -3.19, 49.14], [-9.2, -0.73, 48.89], [-9.67, -3.29, 47.78], [-14.47, -6.06, 47.59], [-14.69, -8.46, 46.38], [-12.77, -2.81, 45.41], [-13.0, -5.21, 44.19], [-8.83, -2.81, 44.01], [-11.29, -1.92, 42.9], [-15.98, -4.64, 42.65], [-11.93, -4.61, 41.85], [-16.63, -7.32, 41.61], [-10.13, -1.26, 40.49], [-14.93, -4.03, 40.31], [-15.16, -6.43, 39.1], [-11.25, -4.22, 38.12], [-13.49, -3.22, 36.96], [-9.36, -0.82, 36.78], [-9.83, -3.4, 35.66], [-14.42, -6.05, 35.49], [-12.42, -2.6, 34.62], [-17.04, -5.26, 34.38], [-8.7, -2.76, 33.21], [-13.31, -5.41, 33.19], [-15.42, -4.32, 31.89]], "relaxed_positions_A": [[-4.0, -0.01, 7.17], [-5.98, -1.15, 9.25], [-2.0, -1.15, 9.23], [-1.98, 1.15, 10.72], [-4.0, -2.31, 10.75], [-3.97, 0.01, 12.25], [-0.01, -0.01, 12.25], [-3.98, 2.3, 14.57], [-5.97, -1.15, 14.57], [-5.97, 1.15, 16.92], [-1.99, 1.15, 16.92], [-1.99, 3.45, 18.37], [-3.98, 0.0, 18.37], [-3.98, 2.3, 19.82], [-5.97, -1.15, 19.82], [-1.99, 1.15, 22.17], [-5.97, 1.15, 22.17], [-4.01, -0.02, 24.51], [-5.97, -3.45, 24.56], [-5.99, -1.16, 26.04], [-3.97, 2.3, 25.94], [-1.97, 1.16, 27.35], [-3.95, -2.28, 27.44], [-3.83, 0.09, 29.51], [-9.98, -3.46, 7.17], [-11.95, -4.6, 9.25], [-7.97, -4.6, 9.23], [-7.95, -2.29, 10.72], [-9.98, -5.76, 10.75], [-9.95, -3.44, 12.25], [-5.99, -3.45, 12.25], [-9.95, -1.15, 14.57], [-11.95, -4.6, 14.57], [-11.95, -2.3, 16.92], [-7.96, -2.3, 16.92], [-7.96, 0.0, 18.37], [-9.95, -3.45, 18.37], [-9.95, -1.15, 19.82], [-11.95, -4.6, 19.82], [-7.96, -2.3, 22.17], [-11.95, -2.3, 22.17], [-9.97, -3.46, 24.56], [-11.93, -6.89, 24.56], [-11.98, -4.62, 26.06], [-7.96, -4.59, 26.02], [-7.97, -2.3, 27.47], [-9.96, -5.75, 27.48], [-9.97, -3.45, 29.62], [-15.95, -6.91, 7.17], [-17.92, -8.04, 9.25], [-13.94, -8.05, 9.23], [-13.93, -5.74, 10.72], [-15.95, -9.21, 10.75], [-15.92, -6.89, 12.25], [-11.96, -6.9, 12.25], [-15.93, -4.6, 14.57], [-17.92, -8.05, 14.57], [-17.92, -5.75, 16.92], [-13.94, -5.75, 16.92], [-13.94, -3.45, 18.37], [-15.93, -6.9, 18.37], [-15.93, -4.6, 19.82], [-17.92, -8.05, 19.82], [-13.94, -5.75, 22.17], [-17.92, -5.75, 22.17], [-15.92, -6.89, 24.49], [-0.01, -0.01, 24.45], [-17.94, -8.06, 25.91], [-13.93, -8.04, 25.98], [-13.99, -5.78, 27.45], [-15.97, -9.22, 27.34], [-16.15, -7.03, 29.49], [-4.71, 1.88, 60.02], [-4.91, -0.54, 58.81], [-18.75, -8.52, 58.59], [-1.29, -0.73, 57.45], [-6.06, -3.49, 57.19], [-3.95, 0.03, 56.44], [-17.65, -7.87, 56.17], [-0.19, -0.1, 55.03], [-7.0, 0.56, 54.86], [-7.22, -1.85, 53.65], [-3.31, 0.36, 52.68], [-5.53, 1.41, 51.46], [-19.28, -6.54, 51.28], [-1.83, 1.25, 50.17], [-6.53, -1.47, 49.92], [-4.46, 2.01, 49.12], [-18.12, -5.88, 48.88], [-18.59, -8.44, 47.76], [-5.47, -0.86, 47.58], [-5.7, -3.27, 46.37], [-3.78, 2.39, 45.39], [-4.0, -0.01, 44.17], [-17.75, -7.95, 44.0], [-2.3, 3.28, 42.89], [-6.99, 0.56, 42.64], [-2.94, 0.59, 41.84], [-7.64, -2.12, 41.59], [-19.06, -6.41, 40.48], [-5.94, 1.17, 40.29], [-6.17, -1.24, 39.08], [-2.25, 0.97, 38.11], [-4.45, 2.01, 36.87], [-18.27, -5.97, 36.73], [-18.71, -8.53, 35.6], [-5.6, -0.95, 35.37], [-3.41, 2.61, 34.54], [-8.24, -0.18, 34.37], [-17.49, -7.82, 33.21], [-4.69, -0.43, 32.99], [-6.9, 0.6, 31.78], [-13.67, -3.3, 60.02], [-13.87, -5.71, 58.81], [-9.79, -3.35, 58.59], [-10.25, -5.91, 57.45], [-15.02, -8.66, 57.19], [-12.91, -5.15, 56.44], [-8.69, -2.7, 56.17], [-9.15, -5.27, 55.03], [-15.96, -4.62, 54.86], [-16.18, -7.02, 53.65], [-12.27, -4.81, 52.68], [-14.49, -3.76, 51.46], [-10.32, -1.36, 51.28], [-10.79, -3.93, 50.17], [-15.49, -6.64, 49.92], [-13.42, -3.17, 49.12], [-9.16, -0.7, 48.88], [-9.63, -3.26, 47.76], [-14.43, -6.03, 47.58], [-14.66, -8.44, 46.37], [-12.74, -2.78, 45.39], [-12.96, -5.18, 44.17], [-8.79, -2.78, 44.0], [-11.26, -1.9, 42.89], [-15.95, -4.61, 42.64], [-11.89, -4.58, 41.84], [-16.6, -7.3, 41.59], [-10.1, -1.23, 40.48], [-14.9, -4.0, 40.29], [-15.12, -6.41, 39.08], [-11.21, -4.2, 38.11], [-13.46, -3.2, 36.93], [-9.36, -0.82, 36.77], [-9.81, -3.39, 35.66], [-14.44, -6.06, 35.49], [-12.39, -2.58, 34.59], [-17.06, -5.27, 34.36], [-8.66, -2.72, 33.21], [-13.33, -5.41, 33.19], [-15.45, -4.34, 31.91]], "largest_force_eV_per_A": 0.042}, "notes_on_the_results": {"warnings": ["Alone, the slab of RbTmS₂ has states deep in its gap, as a face that isn't fully reconstructed does. Its bare levels, the dipole and the work may therefore be far from a real surface's, and so may the line-up where the crystals hardly bond.", "In r²SCAN's narrower gaps the two crystals' bands overlap, so charge that passes between them may make the offsets too small."]}, "run_times": ["structure search with the learned potential PET-MAD and D3 (152 atoms): 335 s on 16 vCPUs (AMD EPYC).", "r²SCAN+rVV10 potentials and edges of a bulk crystal in our DFT code, 2 runs (4 to 10 atoms): 6 s each on 16 vCPUs (AMD EPYC).", "HSE06 band edges of a bulk crystal in our DFT code (4 atoms): 45 s on 16 vCPUs (AMD EPYC).", "HSE06 band edges of a bulk crystal in our DFT code (10 atoms): 19 s on 16 vCPUs (AMD EPYC).", "r²SCAN+rVV10 relaxation of a slab in our DFT code, 3 runs (72 to 152 atoms): 119 to 2,130 s each on 16 vCPUs (AMD EPYC, Intel Xeon).", "r²SCAN+rVV10 single point of a slab in our DFT code (152 atoms): 513 s on 60 vCPUs (Intel Xeon).", "r²SCAN+rVV10 single point of a slab in our DFT code, 2 runs (72 to 80 atoms): 51 to 124 s each on 16 vCPUs (AMD EPYC, Intel Xeon).", "r²SCAN+rVV10 single point of a slab in our DFT code, with no result as it stopped with an error, 2 runs: 1,014 to 1,161 s each on 16 vCPUs (Intel Xeon)."]}